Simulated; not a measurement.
{"formula": "NbNiSe5", "space_group": "Cmcm", "property": "plasma frequency and Fermi velocity", "method": {"name": "r²SCAN+rVV10", "program": "The DFT code and BoltzTraP2 26.3.1", "known_error": "In our tests on 28 metals, its plasma frequencies missed the measured ones by 13% in the median and were mostly too high, most of all in the magnets Fe and FeSn, at 1.7 and 2.6 times the measured."}, "notes": ["BoltzTraP2 interpolated the bands from 2320 irreducible k-points. The sums over the Fermi surface are at 300 K, without spin–orbit coupling. The plasma frequency is Drude's, unscreened. All electrons are taken to have one mean free path λ, which isn't calculated. Correlations that make electrons heavier are left out."], "structure": {"cell": {"a": 3.441, "b": 12.601, "c": 13.771}, "sites": [["Ni", "4a", 0, 0, 0], ["Nb", "4c", 0, 0.4955, 0.25], ["Se", "4c", 0, 0.8392, 0.25], ["Se", "8f", 0, 0.104, 0.1435], ["Se", "8f", 0, 0.3967, 0.0742]], "relaxed_in": "r²SCAN+rVV10", "starting_structure": "a guess, made by putting other elements into another crystal's structure, and relaxing or resizing it with learned potentials"}, "values": {"plasma_frequency_eV": 3.06, "rms_fermi_velocity_1e5_m_per_s": 5.98, "resistivity_times_mean_free_path_1e-16_ohm_m2": 33.3, "lowest_plasma_frequency_eV": 0.8, "highest_plasma_frequency_eV": 4.44, "resistivity_times_mean_free_path_along_best_axis_1e-16_ohm_m2": 17.0, "resistivity_times_mean_free_path_along_worst_axis_1e-16_ohm_m2": 320}, "ground_state": {"method": "r²SCAN+rVV10", "program": "dft", "energy_above_hull_meV_per_atom": 12, "magnetic_order": "none"}, "notes_on_the_results": {"notes": ["The plasma frequency is 4.44 eV along a, 2.78 along c and 0.80 along b, with a root mean square of 3.06. On their own k-mesh, these sums have 0.21 states per eV and atom at the Fermi level.", "The resistivity times λ is 17.0 × 10⁻¹⁶ Ω m² along a, 35.4 along c and 320 along b, with a harmonic mean of 33.3."]}, "run_times": {"this_property": ["r²SCAN+rVV10 single point with band energies, 11 runs (14 atoms, 225 k-points): from 16 s (bands at 68 k-points) to 62 s (bands at 773 k-points) on 16 vCPUs (AMD EPYC), summing to 6.5 min.", "BoltzTraP2, band interpolation and Boltzmann transport, 5 runs (14 atoms, 8 bands): from 3 s (350 irreducible k-points) to 30 s (2,320 irreducible k-points) on 4 vCPUs (AMD EPYC), summing to 47 s.", "Together these used 1.8 vCPU-hours."]}}